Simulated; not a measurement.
{"series": "The cleavage of diamond-cubic Si, with Bi on Si sites, 1 in 4 cells", "what_changes": "the plane", "about": "These values are gathered from the members' own records, and the series may have further members that aren't given here. A pair of members is compared in the methods that have both. The methods disagree on it if two put it in opposite orders, each by more than any stated margin, and it's otherwise too close to tell if one is within that margin. Signs are counted likewise. A percentage is null where the mean size is within the margin. Agreement between methods doesn't show that they're right.", "quantities": [{"quantity": "the change in the relaxed work of separation, in eV for each guest", "methods_and_checks": ["The work of separation is the energy to part the crystal at a cut, per unit area, and so is the sum of the two new faces' energies. The rigid one moves the two sides apart with no atom relaxed, and the traction is its slope with the opening. The relaxed work's change for each guest is the guest's energy on the new face less that in the crystal, which is the segregation energy in Rice and Wang's theory of embrittlement. A negative one weakens the crystal. The number of guests is fixed, as in a fast fracture, and every cell is neutral. r²SCAN relaxed a member in VASP 6.6.1 (a patched build), and any other functional is a single point on its structures, strained to its own lattice but for HSE06 and r²SCAN+rVV10. Values of this sort haven't been checked against measurements."], "members": [{"member": "(1 1 1)", "note": "From either of two starts, a single point for r²SCAN's value kept under half the moments of the state that it repeats, so it may be another magnetic state's. From either of two starts, a single point for PBEsol's value kept under half the moments of the state that it repeats, so it may be another magnetic state's. From either of two starts, a single point for r²SCAN+rVV10's value kept under half the moments of the state that it repeats, so it may be another magnetic state's. The clean slab's relaxation reaches its held middle, whose bonds changed by up to 4.2% and whose forces reach 0.6 eV/Å. So a thicker slab may give a lower work. "}, {"member": "(1 0 0)", "note": "From either of two starts, a single point for PBEsol's value kept under half the moments of the state that it repeats, so it may be another magnetic state's.", "r2SCAN": -2.57, "PBEsol": -1.87, "r2SCAN+rVV10": -2.51, "HSE06": -2.56}]}, {"quantity": "the change in the peak of the rigid traction, in per cent", "methods_and_checks": ["The work of separation is the energy to part the crystal at a cut, per unit area, and so is the sum of the two new faces' energies. The rigid one moves the two sides apart with no atom relaxed, and the traction is its slope with the opening. The relaxed work's change for each guest is the guest's energy on the new face less that in the crystal, which is the segregation energy in Rice and Wang's theory of embrittlement. A negative one weakens the crystal. The number of guests is fixed, as in a fast fracture, and every cell is neutral. r²SCAN relaxed a member in VASP 6.6.1 (a patched build), and any other functional is a single point on its structures, strained to its own lattice but for HSE06 and r²SCAN+rVV10. Values of this sort haven't been checked against measurements."], "members": [{"member": "(1 1 1)", "note": "From either of two starts, a single point for r²SCAN's value kept under half the moments of the state that it repeats, so it may be another magnetic state's. From either of two starts, a single point for PBEsol's value kept under half the moments of the state that it repeats, so it may be another magnetic state's. From either of two starts, a single point for r²SCAN+rVV10's value kept under half the moments of the state that it repeats, so it may be another magnetic state's. The clean slab's relaxation reaches its held middle, whose bonds changed by up to 4.2% and whose forces reach 0.6 eV/Å. So a thicker slab may give a lower work. ", "r2SCAN": -16.3, "PBEsol": -14.6, "r2SCAN+rVV10": -15.5}, {"member": "(1 0 0)", "note": "From either of two starts, a single point for PBEsol's value kept under half the moments of the state that it repeats, so it may be another magnetic state's.", "r2SCAN": -13.5, "PBEsol": -13.9, "r2SCAN+rVV10": -13.2}], "agreement": {"margin": 1.0, "all methods": {"on_each_member's_sign": {"agree": 2, "disagree": 0}, "on_each_pair's_order": {"agree": 0, "disagree": 0, "too_close_to_tell": 1}}, "PBEsol against r2SCAN": {"on_each_member's_sign": {"agree": 2, "disagree": 0}, "on_each_pair's_order": {"agree": 0, "disagree": 0, "too_close_to_tell": 1}, "mean_difference": 0.65, "mean_absolute_difference_as_percent_of_the_mean_size": 7.0, "mean_absolute_difference_in_changes_between_members_as_percent_of_their_mean_size": 75.0}, "r2SCAN+rVV10 against r2SCAN": {"on_each_member's_sign": {"agree": 2, "disagree": 0}, "on_each_pair's_order": {"agree": 1, "disagree": 0}, "mean_difference": 0.55, "mean_absolute_difference_as_percent_of_the_mean_size": 3.7, "mean_absolute_difference_in_changes_between_members_as_percent_of_their_mean_size": 17.9}}}]}